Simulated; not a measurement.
{"series": "The 180° wall on (10-10), the zigzag inversion boundary IDB*, in crystals of the wurtzite family on their own lattices", "what_changes": "the crystal", "about": "These values are gathered from the members' own records, and the series may have further members that aren't given here. A pair of members is compared in the methods that have both. The methods disagree on it if two put it in opposite orders, each by more than any stated margin, and it's otherwise too close to tell if one is within that margin. Signs are counted likewise. A percentage is null where the mean size is within the margin. Agreement between methods doesn't show that they're right.", "quantities": [{"quantity": "the wall's energy, in mJ/m²", "methods_and_checks": ["Plane-wave PAW DFT at 0 K in the DFT code. r²SCAN+rVV10, r²SCAN and PBEsol each have their own structures, and the LDA and HSE06 are single points on the first's, scaled to their own lattices. No directly measured wall energy was found to check these against."], "members": [{"member": "AgI", "note": "The values are those of the plain join, though the search found a lower structure in at least one functional.", "r²SCAN+rVV10": 11.5, "r²SCAN": 24.1, "PBEsol": 25.2, "LDA": 19.9, "HSE06": 57.0}, {"member": "AlN", "r²SCAN+rVV10": 256.8, "r²SCAN": 244.6, "PBEsol": 252.2, "LDA": 265.9, "HSE06": 248.2}, {"member": "AlP", "r²SCAN+rVV10": 212.6, "r²SCAN": 201.2, "PBEsol": 196.2, "LDA": 207.9, "HSE06": 200.6}, {"member": "BN", "r²SCAN+rVV10": 835.9, "r²SCAN": 812.7, "PBEsol": 825.3, "LDA": 874.9, "HSE06": 827.6}, {"member": "BeO", "r²SCAN+rVV10": 229.8, "r²SCAN": 215.5, "PBEsol": 222.7, "LDA": 250.0, "HSE06": 207.5}, {"member": "CdS", "r²SCAN+rVV10": 118.4, "r²SCAN": 103.8, "PBEsol": 103.1, "LDA": 122.9, "HSE06": 94.2}, {"member": "CdSe", "r²SCAN+rVV10": 106.6, "r²SCAN": 93.4, "PBEsol": 92.3, "LDA": 110.7, "HSE06": 88.6}, {"member": "CuBr", "note": "The values are those of the plain join, though the search found a lower structure in at least one functional.", "r²SCAN+rVV10": 10.8, "r²SCAN": 15.8, "PBEsol": 10.3, "LDA": 17.4, "HSE06": 66.9}, {"member": "CuI", "note": "The values are those of the plain join, though the search found a lower structure in at least one functional.", "r²SCAN+rVV10": 29.8, "r²SCAN": 36.1, "PBEsol": 34.2, "LDA": 39.1, "HSE06": 72.4}, {"member": "GaN", "r²SCAN+rVV10": 342.5, "r²SCAN": 322.2, "PBEsol": 319.3, "LDA": 348.6, "HSE06": 311.3}, {"member": "GaP", "note": "In PBEsol: On the shifted k-mesh the wall's energy differs by +8 mJ/m² (3%).", "r²SCAN+rVV10": 265.2, "r²SCAN": 247.7, "PBEsol": 235.3, "LDA": 255.9, "HSE06": 236.8}, {"member": "InN", "note": "In r²SCAN+rVV10 the filled and empty levels of one structure lie only 0.06 eV apart, so its charges may not be where they are named. In LDA the filled and empty levels of one structure lie only 0.00 eV apart, so its charges may not be where they are named. In r²SCAN the filled and empty levels of one structure lie only 0.08 eV apart, so its charges may not be where they are named. In PBEsol the filled and empty levels of one structure lie only 0.00 eV apart, so its charges may not be where they are named.", "r²SCAN+rVV10": 225.7, "r²SCAN": 207.7, "PBEsol": 205.2, "LDA": 225.7, "HSE06": 201.0}, {"member": "LiI", "r²SCAN+rVV10": 27.8, "r²SCAN": 23.0, "PBEsol": 22.7, "LDA": 29.2, "HSE06": 21.1}, {"member": "MgS", "r²SCAN+rVV10": 90.6, "r²SCAN": 82.7, "PBEsol": 80.3, "LDA": 89.9, "HSE06": 76.3}, {"member": "MgSe", "r²SCAN+rVV10": 82.7, "r²SCAN": 74.8, "PBEsol": 72.6, "LDA": 81.5, "HSE06": 69.6}, {"member": "MgTe", "r²SCAN+rVV10": 72.4, "r²SCAN": 65.2, "PBEsol": 63.7, "LDA": 71.4, "HSE06": 63.1}, {"member": "SiC", "r²SCAN+rVV10": 481.1, "r²SCAN": 465.0, "PBEsol": 476.9, "LDA": 495.3, "HSE06": 484.0}, {"member": "ZnO", "r²SCAN+rVV10": 184.8, "r²SCAN": 167.3, "PBEsol": 161.4, "LDA": 187.8, "HSE06": 145.2}, {"member": "ZnS", "r²SCAN+rVV10": 170.7, "r²SCAN": 154.7, "PBEsol": 155.4, "LDA": 178.7, "HSE06": 138.1}, {"member": "ZnSe", "r²SCAN+rVV10": 149.4, "r²SCAN": 134.5, "PBEsol": 134.2, "LDA": 154.1, "HSE06": 123.1}], "agreement": {"margin": 2.0, "all methods": {"on_each_member's_sign": {"agree": 20, "disagree": 0}, "on_each_pair's_order": {"agree": 181, "disagree": 7, "too_close_to_tell": 2}}, "r²SCAN against r²SCAN+rVV10": {"on_each_member's_sign": {"agree": 20, "disagree": 0}, "on_each_pair's_order": {"agree": 187, "disagree": 0, "too_close_to_tell": 3}, "mean_difference": -10.7, "mean_absolute_difference_as_percent_of_the_mean_size": 6.7, "mean_absolute_difference_in_changes_between_members_as_percent_of_their_mean_size": 5.2}, "PBEsol against r²SCAN+rVV10": {"on_each_member's_sign": {"agree": 20, "disagree": 0}, "on_each_pair's_order": {"agree": 186, "disagree": 2, "too_close_to_tell": 2}, "mean_difference": -10.8, "mean_absolute_difference_as_percent_of_the_mean_size": 6.5, "mean_absolute_difference_in_changes_between_members_as_percent_of_their_mean_size": 6.0}, "LDA against r²SCAN+rVV10": {"on_each_member's_sign": {"agree": 20, "disagree": 0}, "on_each_pair's_order": {"agree": 187, "disagree": 1, "too_close_to_tell": 2}, "mean_difference": 6.08, "mean_absolute_difference_as_percent_of_the_mean_size": 4.0, "mean_absolute_difference_in_changes_between_members_as_percent_of_their_mean_size": 5.4}, "HSE06 against r²SCAN+rVV10": {"on_each_member's_sign": {"agree": 20, "disagree": 0}, "on_each_pair's_order": {"agree": 181, "disagree": 6, "too_close_to_tell": 3}, "mean_difference": -8.62, "mean_absolute_difference_as_percent_of_the_mean_size": 12.0, "mean_absolute_difference_in_changes_between_members_as_percent_of_their_mean_size": 14.3}}}, {"quantity": "the barrier to one step of the whole wall, in mJ/m²", "methods_and_checks": ["Plane-wave PAW DFT at 0 K in the DFT code. r²SCAN+rVV10, r²SCAN and PBEsol each have their own structures, and the LDA and HSE06 are single points on the first's, scaled to their own lattices. These barriers are for a periodic cell, and none has been checked against a measurement. In AlN eight defects' effects on one changed by 100% of their mean size, on average, in a cell of twice the area."], "members": [{"member": "AgI", "note": "The values are those of the plain join, though the search found a lower structure in at least one functional. In PBEsol: The band passes a form that lies at least 23 meV below both its ends (13% of its height), which the values leave out. A barrier is its band's top over that join, and the images can step over a well. ", "r²SCAN+rVV10": 50.4, "r²SCAN": 55.2, "PBEsol": 71.0, "LDA": 86.2, "HSE06": 71.1}, {"member": "AlN", "r²SCAN+rVV10": 535.9, "r²SCAN": 535.1, "PBEsol": 491.5, "LDA": 517.9, "HSE06": 529.5}, {"member": "AlP", "r²SCAN+rVV10": 453.0, "r²SCAN": 453.9, "PBEsol": 415.8, "LDA": 427.6, "HSE06": 451.9}, {"member": "BN", "note": "In r²SCAN+rVV10: The band didn't fully converge, and the largest force at its top is 0.05 eV/Å. In r²SCAN: The band didn't fully converge, and the largest force at its top is 0.05 eV/Å.", "r²SCAN+rVV10": 1618.4, "r²SCAN": 1614.5, "PBEsol": 1587.8, "LDA": 1662.1, "HSE06": 1700.5}, {"member": "BeO", "r²SCAN+rVV10": 511.4, "r²SCAN": 505.4, "PBEsol": 485.9, "LDA": 529.9, "HSE06": 509.0}, {"member": "CdS", "r²SCAN+rVV10": 176.4, "r²SCAN": 171.6, "PBEsol": 184.7, "LDA": 202.7, "HSE06": 172.5}, {"member": "CdSe", "r²SCAN+rVV10": 176.0, "r²SCAN": 170.3, "PBEsol": 183.6, "LDA": 200.3, "HSE06": 169.1}, {"member": "CuBr", "note": "The values are those of the plain join, though the search found a lower structure in at least one functional. In r²SCAN+rVV10: The band passes a form that lies at least 52 meV below both its ends (35% of its height), which the values leave out. With so deep a dip, the band is given no barrier. In PBEsol: The band passes a form that lies at least 76 meV below both its ends (41% of its height), which the values leave out. With so deep a dip, the band is given no barrier. A barrier is its band's top over that join, and the images can step over a well. ", "r²SCAN": 61.9}, {"member": "CuI", "note": "The values are those of the plain join, though the search found a lower structure in at least one functional. In r²SCAN+rVV10: The band passes a form that lies at least 44 meV below both its ends (17% of its height), which the values leave out. In PBEsol: The band passes a form that lies at least 46 meV below both its ends (17% of its height), which the values leave out. A barrier is its band's top over that join, and the images can step over a well. ", "r²SCAN+rVV10": 115.8, "r²SCAN": 104.9, "PBEsol": 125.2, "LDA": 155.8, "HSE06": 95.1}, {"member": "GaN", "r²SCAN+rVV10": 555.9, "r²SCAN": 550.2, "PBEsol": 531.9, "LDA": 566.5, "HSE06": 552.3}, {"member": "GaP", "note": "In PBEsol: On the shifted k-mesh the wall's energy differs by +8 mJ/m² (3%).", "r²SCAN+rVV10": 528.1, "r²SCAN": 526.1, "PBEsol": 501.2, "LDA": 524.1, "HSE06": 523.0}, {"member": "InN", "note": "In r²SCAN+rVV10 the filled and empty levels of one structure lie only 0.06 eV apart, so its charges may not be where they are named. In LDA the filled and empty levels of one structure lie only 0.00 eV apart, so its charges may not be where they are named. In r²SCAN the filled and empty levels of one structure lie only 0.08 eV apart, so its charges may not be where they are named. In PBEsol the filled and empty levels of one structure lie only 0.00 eV apart, so its charges may not be where they are named.", "r²SCAN+rVV10": 360.6, "r²SCAN": 356.7, "PBEsol": 353.5, "LDA": 376.2, "HSE06": 366.8}, {"member": "LiI", "r²SCAN+rVV10": 61.1, "r²SCAN": 55.5, "PBEsol": 56.7, "LDA": 67.0, "HSE06": 52.9}, {"member": "MgS", "r²SCAN+rVV10": 190.9, "r²SCAN": 190.2, "PBEsol": 173.1, "LDA": 183.2, "HSE06": 185.8}, {"member": "MgSe", "r²SCAN+rVV10": 179.3, "r²SCAN": 177.9, "PBEsol": 162.5, "LDA": 173.1, "HSE06": 173.2}, {"member": "MgTe", "r²SCAN+rVV10": 162.7, "r²SCAN": 160.2, "PBEsol": 149.8, "LDA": 158.7, "HSE06": 155.6}, {"member": "SiC", "r²SCAN+rVV10": 998.7, "r²SCAN": 999.6, "PBEsol": 929.0, "LDA": 957.4, "HSE06": 1018.5}, {"member": "ZnO", "note": "In r²SCAN: The band didn't fully converge, and the largest force at its top is 0.01 eV/Å. In PBEsol: The band didn't fully converge, and the largest force at its top is 0.01 eV/Å. The band may rise 0.02 eV (6% of its height) higher between two of its images.", "r²SCAN+rVV10": 237.4, "r²SCAN": 232.5, "PBEsol": 230.3, "LDA": 256.6, "HSE06": 232.1}, {"member": "ZnS", "r²SCAN+rVV10": 250.1, "r²SCAN": 244.1, "PBEsol": 255.2, "LDA": 277.2, "HSE06": 235.1}, {"member": "ZnSe", "r²SCAN+rVV10": 237.4, "r²SCAN": 231.4, "PBEsol": 241.2, "LDA": 260.7, "HSE06": 223.6}], "agreement": {"margin": 2.0, "all methods": {"on_each_member's_sign": {"agree": 19, "disagree": 0}, "on_each_pair's_order": {"agree": 161, "disagree": 9, "too_close_to_tell": 1}}, "r²SCAN+rVV10 against r²SCAN": {"on_each_member's_sign": {"agree": 19, "disagree": 0}, "on_each_pair's_order": {"agree": 168, "disagree": 0, "too_close_to_tell": 3}, "mean_difference": 3.38, "mean_absolute_difference_as_percent_of_the_mean_size": 1.1, "mean_absolute_difference_in_changes_between_members_as_percent_of_their_mean_size": 1.1}, "PBEsol against r²SCAN": {"on_each_member's_sign": {"agree": 19, "disagree": 0}, "on_each_pair's_order": {"agree": 163, "disagree": 5, "too_close_to_tell": 3}, "mean_difference": -10.8, "mean_absolute_difference_as_percent_of_the_mean_size": 5.1, "mean_absolute_difference_in_changes_between_members_as_percent_of_their_mean_size": 7.3}, "LDA against r²SCAN": {"on_each_member's_sign": {"agree": 19, "disagree": 0}, "on_each_pair's_order": {"agree": 161, "disagree": 7, "too_close_to_tell": 3}, "mean_difference": 13.0, "mean_absolute_difference_as_percent_of_the_mean_size": 6.1, "mean_absolute_difference_in_changes_between_members_as_percent_of_their_mean_size": 7.8}, "HSE06 against r²SCAN": {"on_each_member's_sign": {"agree": 19, "disagree": 0}, "on_each_pair's_order": {"agree": 167, "disagree": 0, "too_close_to_tell": 4}, "mean_difference": 4.33, "mean_absolute_difference_as_percent_of_the_mean_size": 2.6, "mean_absolute_difference_in_changes_between_members_as_percent_of_their_mean_size": 4.6}}}]}